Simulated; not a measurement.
{"material": "P6₃/mmc WS₂(0001) on Pcca BiGaO₃(010)", "family": "junctions of semiconductors and insulators", "design": {"substrate": "BiGaO3", "film": "WS2", "fit": 1}, "method": "One abrupt interface between two stoichiometric slabs in vacuum, at 0 K, with the film strained to the substrate. Indices are on the axes of each space group's standard setting. Each crystal was relaxed beforehand in r²SCAN+rVV10 in VASP. The learned potential PET-MAD ranked its faces and endings, and with D3 chose the arrangement, and but for magnetic metals and some other magnets set the film's thinning and inner displacements and each slab's far face, which DFT holds as they are. r²SCAN+rVV10 in our DFT code (PAW, 480 eV, dipole correction) relaxed up to 6 Å on each side of the interface, and the same atoms of each slab alone, for up to three pairs of endings. The values are those of the pair with the highest work of separation less the cost of its two cuts, which is the potential's less what the bare slabs gain in DFT. Band edges are those of the unstrained bulk crystals in HSE06, plus any spin–orbit shift from r²SCAN in VASP, lined up by the atoms' potentials in each slab's middle, and followed to the interface along any field there.", "check_against_measurements": {"summary": "The valence offsets were compared with published measurements on 103 pairs, whatever face was measured, and the conduction offsets on 40, many of them derived from measured gaps. They were 0.91 and 0.93 eV off (root mean square). Half of the valence offsets were within 0.38 eV, but 19 missed by over 1 eV, and the worst by 3.9 eV. Sorted afterwards, those with a face that is said to be made neutral by a partly filled plane, or with a warning of a field, did no better than predicting no change, and those with a gap of over 6 eV were about 1.2 eV off. The work and the dipole are unchecked. About a fifth of the library was added after this comparison: most of its magnets, ordered alloys and semimetals, every crystal of over 24 atoms, and those with Pr, Nd or a noble gas.", "properties": {"valence offset": {"bar": "missed, with a mean error in a change of 0.92 eV, against a bar of 0.35 and 1.76 for predicting no change", "least_change_taken_as_resolved": "0.95 eV"}, "conduction offset": {"bar": "missed, with a mean error in a change of 0.70 eV, against a bar of 0.35 and 1.42 for predicting no change", "least_change_taken_as_resolved": "0.95 eV"}}}, "warnings": ["Nothing tests how far the two crystals would react in time, or whether this interface could be grown. Other faces, endings or oxygen contents can give very different values."], "caution": "Some of these results are doubtful; see the notes after them.", "substrate": {"formula": "BiGaO3", "space_group": "Pcca", "lattice_lengths_A": [5.413, 5.143, 9.878], "face": "(010)", "cells_in_the_ending": 1, "outer_planes_before_relaxing": "Bi₂, O₄ at 1.2 Å, O₂ at 1.9 Å, Ga₄ at 2.6 Å (the cut goes through a plane of Bi₄, and leaves it partly filled, with Bi₂)", "on_the_relaxed_bare_face": "each element's outermost atom lies at a depth of 0.0 Å for Bi, 0.7 Å for O and 2.2 Å for Ga", "hse06_gap_eV": 2.94, "r2scan_rvv10_gap_without_spin_orbit_coupling_eV": 2.34, "spin_orbit_coupling_included": true, "bare_ionisation_energy_eV": 5.41, "bare_electron_affinity_eV": 2.47}, "film": {"formula": "WS2", "space_group": "P6_3/mmc", "lattice_lengths_A": [3.167, 3.167, 12.419], "face": "(0001)", "cells_in_the_ending": 1, "outer_planes_before_relaxing": "S, W at 1.6 Å", "on_the_relaxed_bare_face": "each element's outermost atom lies at a depth of 0.0 Å for S and 1.5 Å for W", "note": "The lattice lengths are the unstrained crystal's, and the bare levels the strained film's.", "hse06_gap_eV": 1.5, "r2scan_rvv10_gap_without_spin_orbit_coupling_eV": 1.11, "spin_orbit_coupling_included": true, "bare_ionisation_energy_eV": 5.52, "bare_electron_affinity_eV": 4.01}, "fit": "6 cells of WS₂(0001) on 1 of BiGaO₃(010), with [1-100] along [100], in 53.5 Å² and 152 atoms; the film is strained by +4.0% and −1.3% in the plane and +0.0% along its normal", "values": {"valence_offset_eV": -0.04, "conduction_offset_eV": -1.48, "work_of_separation_J_per_m2": 0.23, "shortest_distance_across_A": 3.52, "interface_dipole_eV": 0.07, "alignment": "between types I and II, as the two valence edges are nearly level"}, "standard_errors": {}, "definitions": {"valence_offset_eV": "The film's valence edge less the substrate's.", "conduction_offset_eV": "The film's conduction edge less the substrate's.", "work_of_separation_J_per_m2": "The energy to part the interface into two relaxed slabs, with the film still strained.", "shortest_distance_across_A": "The shortest distance between an atom of the substrate and one of the film.", "interface_dipole_eV": "How far joining raises the film's levels against the substrate's, from where a common vacuum level puts them."}, "search": ["the learned potential PET-MAD, with D3's dispersion, relaxed 32 placings, and has a work of separation of 0.29 J/m² for this one", "BiGaO₃ ends, before relaxing and in one cell of its face, in Bi₂, O₄ at 1.2 Å, O₂ at 1.9 Å, Ga₄ at 2.6 Å (the cut goes through a plane of Bi₄, and leaves it partly filled, with Bi₂)", "WS₂ ends, before relaxing and in one cell of its face, in S, W at 1.6 Å"], "other_endings": [], "bonding": "shortest distance across 3.52 Å (S–Bi, the film's atom first); contacts within 1.17 times their covalent radii and 0.7 Å of both atoms' shortest: none", "structure": {"cell_A": [[5.413, 0.0, 0.0], [0.0, 9.878, 0.0], [0.0, 0.0, 57.6]], "symbols": "Bi Bi O O O O O O Ga Ga Ga Ga O O O O O O Bi Bi Bi Bi O O O O O O Ga Ga Ga Ga O O O O O O Bi Bi Bi Bi O O O O O O Ga Ga Ga Ga O O O O O O Bi Bi Bi Bi O O O O O O Ga Ga Ga Ga O O O O O O Bi Bi S W S S W S S W S S W S S W S S W S S W S S W S S W S S W S S W S S W S S W S S W S S W S S W S S W S S W S S W S S W S S W S S W S S W S S W S", "substrate_atoms": 80, "positions_from_the_learned_potential_A": [[4.05, 8.76, 6.53], [4.07, 3.83, 6.53], [3.37, 0.68, 7.22], [0.55, 9.03, 7.23], [4.76, 5.62, 7.22], [2.16, 4.09, 7.23], [3.08, 7.74, 8.18], [5.04, 2.81, 8.18], [4.22, 6.34, 8.79], [1.31, 3.54, 8.72], [1.4, 8.48, 8.72], [3.9, 1.41, 8.79], [2.5, 2.38, 9.55], [0.21, 7.32, 9.55], [2.17, 9.43, 10.11], [4.88, 0.55, 10.1], [0.54, 4.49, 10.11], [3.24, 5.49, 10.1], [4.05, 8.8, 11.31], [1.33, 1.16, 11.32], [1.37, 6.1, 11.32], [4.07, 3.86, 11.31], [3.22, 0.5, 12.51], [0.51, 9.37, 12.51], [4.9, 5.44, 12.51], [2.19, 4.44, 12.51], [2.71, 7.41, 13.17], [0.0, 2.47, 13.17], [4.06, 6.33, 13.89], [1.35, 3.55, 13.89], [1.35, 8.49, 13.89], [4.06, 1.39, 13.89], [2.71, 2.47, 14.61], [0.0, 7.41, 14.61], [2.19, 9.37, 15.27], [4.9, 0.5, 15.27], [0.51, 4.44, 15.27], [3.22, 5.44, 15.27], [4.06, 8.75, 16.46], [1.35, 1.13, 16.46], [1.35, 6.06, 16.46], [4.06, 3.81, 16.46], [3.22, 0.5, 17.65], [0.51, 9.37, 17.65], [4.9, 5.44, 17.65], [2.19, 4.44, 17.65], [2.71, 7.41, 18.32], [0.0, 2.47, 18.32], [4.06, 6.33, 19.03], [1.35, 3.55, 19.03], [1.35, 8.49, 19.03], [4.06, 1.39, 19.03], [2.71, 2.47, 19.75], [0.0, 7.41, 19.75], [2.19, 9.37, 20.42], [4.9, 0.5, 20.42], [0.51, 4.44, 20.42], [3.22, 5.44, 20.42], [4.08, 8.72, 21.61], [1.37, 1.08, 21.63], [1.34, 6.02, 21.63], [4.04, 3.78, 21.61], [3.26, 0.45, 22.8], [0.54, 9.33, 22.83], [4.86, 5.39, 22.8], [2.17, 4.39, 22.83], [2.91, 7.5, 23.37], [5.21, 2.57, 23.37], [4.1, 6.34, 24.21], [1.2, 3.53, 24.15], [1.5, 8.47, 24.15], [4.02, 1.4, 24.21], [2.34, 2.13, 24.72], [0.37, 7.06, 24.71], [2.04, 9.18, 25.71], [4.87, 0.83, 25.69], [0.67, 4.24, 25.71], [3.25, 5.77, 25.69], [1.37, 1.11, 26.4], [1.33, 6.05, 26.39], [0.84, 0.16, 51.07], [1.72, 8.4, 49.52], [0.84, 0.17, 47.97], [1.71, 8.39, 44.91], [0.83, 0.16, 43.36], [1.71, 8.39, 41.81], [0.82, 0.16, 38.7], [1.71, 8.39, 37.15], [0.83, 0.16, 35.6], [5.4, 8.4, 32.61], [4.51, 0.17, 31.06], [5.4, 8.4, 29.51], [0.84, 3.46, 51.07], [1.72, 1.81, 49.52], [0.84, 3.46, 47.97], [1.71, 1.81, 44.91], [0.83, 3.45, 43.36], [1.71, 1.81, 41.81], [0.82, 3.45, 38.7], [1.71, 1.81, 37.15], [0.83, 3.45, 35.6], [5.39, 1.82, 32.6], [4.51, 3.46, 31.06], [5.39, 1.81, 29.51], [3.54, 1.81, 51.07], [4.43, 0.16, 49.52], [3.55, 1.81, 47.97], [4.42, 0.16, 44.91], [3.53, 1.81, 43.36], [4.42, 0.16, 41.81], [3.53, 1.81, 38.7], [4.42, 0.16, 37.15], [3.53, 1.81, 35.6], [2.69, 0.17, 32.61], [1.8, 1.81, 31.06], [2.69, 0.16, 29.51], [0.84, 6.75, 51.07], [1.72, 5.1, 49.52], [0.84, 6.75, 47.97], [1.71, 5.1, 44.91], [0.83, 6.75, 43.36], [1.71, 5.1, 41.81], [0.82, 6.75, 38.7], [1.71, 5.1, 37.15], [0.83, 6.75, 35.6], [5.39, 5.11, 32.61], [4.51, 6.75, 31.06], [5.39, 5.1, 29.51], [3.54, 5.1, 51.07], [4.43, 3.46, 49.52], [3.55, 5.1, 47.97], [4.42, 3.45, 44.91], [3.53, 5.1, 43.36], [4.42, 3.45, 41.81], [3.53, 5.1, 38.7], [4.42, 3.45, 37.15], [3.53, 5.1, 35.6], [2.69, 3.46, 32.6], [1.8, 5.11, 31.06], [2.69, 3.46, 29.5], [3.54, 8.4, 51.07], [4.43, 6.75, 49.52], [3.55, 8.4, 47.97], [4.42, 6.75, 44.91], [3.53, 8.39, 43.36], [4.42, 6.75, 41.81], [3.53, 8.39, 38.7], [4.42, 6.75, 37.15], [3.53, 8.39, 35.6], [2.69, 6.75, 32.61], [1.8, 8.4, 31.06], [2.7, 6.76, 29.52]], "relaxed_positions_A": [[4.05, 8.76, 6.53], [4.07, 3.83, 6.53], [3.37, 0.68, 7.22], [0.55, 9.03, 7.23], [4.76, 5.62, 7.22], [2.16, 4.09, 7.23], [3.08, 7.74, 8.18], [5.04, 2.81, 8.18], [4.22, 6.34, 8.79], [1.31, 3.54, 8.72], [1.4, 8.48, 8.72], [3.9, 1.41, 8.79], [2.5, 2.38, 9.55], [0.21, 7.32, 9.55], [2.17, 9.43, 10.11], [4.88, 0.55, 10.1], [0.54, 4.49, 10.11], [3.24, 5.49, 10.1], [4.05, 8.8, 11.31], [1.33, 1.16, 11.32], [1.37, 6.1, 11.32], [4.07, 3.86, 11.31], [3.22, 0.5, 12.51], [0.51, 9.37, 12.51], [4.9, 5.44, 12.51], [2.19, 4.44, 12.51], [2.71, 7.41, 13.17], [0.0, 2.47, 13.17], [4.06, 6.33, 13.89], [1.35, 3.55, 13.89], [1.35, 8.49, 13.89], [4.06, 1.39, 13.89], [2.71, 2.47, 14.61], [0.0, 7.41, 14.61], [2.19, 9.37, 15.27], [4.9, 0.5, 15.27], [0.51, 4.44, 15.27], [3.22, 5.44, 15.27], [4.06, 8.75, 16.46], [1.35, 1.13, 16.46], [1.35, 6.06, 16.46], [4.06, 3.81, 16.46], [3.22, 0.5, 17.65], [0.51, 9.37, 17.65], [4.9, 5.44, 17.65], [2.19, 4.44, 17.65], [2.71, 7.41, 18.32], [0.0, 2.47, 18.32], [4.06, 6.33, 19.03], [1.35, 3.55, 19.03], [1.35, 8.49, 19.03], [4.06, 1.39, 19.03], [2.71, 2.47, 19.75], [0.0, 7.41, 19.75], [2.19, 9.37, 20.42], [4.9, 0.5, 20.42], [0.51, 4.44, 20.42], [3.22, 5.44, 20.42], [4.08, 8.72, 21.6], [1.36, 1.08, 21.62], [1.34, 6.02, 21.62], [4.04, 3.78, 21.59], [3.23, 0.41, 22.83], [0.52, 9.35, 22.84], [4.89, 5.35, 22.83], [2.19, 4.41, 22.83], [2.9, 7.48, 23.36], [5.22, 2.54, 23.35], [4.1, 6.34, 24.19], [1.18, 3.55, 24.11], [1.52, 8.49, 24.11], [4.02, 1.4, 24.19], [2.34, 2.15, 24.71], [0.37, 7.09, 24.71], [2.04, 9.2, 25.7], [4.86, 0.88, 25.7], [0.67, 4.25, 25.69], [3.26, 5.81, 25.7], [1.38, 1.14, 26.36], [1.33, 6.07, 26.35], [0.8, 0.16, 51.24], [1.69, 8.4, 49.69], [0.8, 0.17, 48.14], [1.68, 8.39, 45.08], [0.79, 0.16, 43.53], [1.67, 8.39, 41.98], [0.79, 0.16, 38.87], [1.67, 8.39, 37.32], [0.79, 0.16, 35.77], [5.4, 8.39, 32.61], [4.52, 0.16, 31.06], [5.4, 8.4, 29.5], [0.8, 3.46, 51.24], [1.69, 1.81, 49.69], [0.8, 3.46, 48.14], [1.68, 1.81, 45.08], [0.79, 3.45, 43.53], [1.67, 1.81, 41.98], [0.79, 3.45, 38.87], [1.67, 1.81, 37.32], [0.79, 3.45, 35.77], [5.4, 1.81, 32.61], [4.51, 3.46, 31.06], [5.39, 1.81, 29.51], [3.5, 1.81, 51.24], [4.39, 0.16, 49.69], [3.51, 1.81, 48.14], [4.38, 0.16, 45.08], [3.5, 1.81, 43.53], [4.38, 0.16, 41.98], [3.49, 1.81, 38.87], [4.38, 0.16, 37.32], [3.49, 1.81, 35.77], [2.69, 0.16, 32.61], [1.81, 1.81, 31.05], [2.7, 0.16, 29.51], [0.8, 6.75, 51.24], [1.69, 5.1, 49.69], [0.8, 6.75, 48.14], [1.68, 5.1, 45.08], [0.79, 6.75, 43.53], [1.67, 5.1, 41.98], [0.79, 6.75, 38.87], [1.67, 5.1, 37.32], [0.79, 6.75, 35.77], [5.4, 5.1, 32.61], [4.52, 6.75, 31.06], [5.39, 5.1, 29.51], [3.5, 5.1, 51.24], [4.39, 3.46, 49.69], [3.51, 5.1, 48.14], [4.38, 3.45, 45.08], [3.5, 5.1, 43.53], [4.38, 3.45, 41.98], [3.49, 5.1, 38.87], [4.38, 3.46, 37.32], [3.49, 5.1, 35.77], [2.69, 3.45, 32.6], [1.81, 5.1, 31.05], [2.69, 3.46, 29.5], [3.5, 8.4, 51.24], [4.39, 6.75, 49.69], [3.51, 8.4, 48.14], [4.38, 6.75, 45.08], [3.5, 8.39, 43.53], [4.38, 6.75, 41.98], [3.49, 8.39, 38.87], [4.38, 6.75, 37.32], [3.49, 8.39, 35.77], [2.7, 6.75, 32.61], [1.81, 8.39, 31.06], [2.7, 6.75, 29.52]], "largest_force_eV_per_A": 0.051}, "notes_on_the_results": {"warnings": ["BiGaO₃'s bare levels, and so the dipole, are those of its partly filled plane, and may be far from a real surface's. So may the line-up, where the crystals hardly bond.", "The joined cell has rearranged, moving an atom of S in WS₂ by 1.7 Å, and another search could end elsewhere.", "Alone, the slab of WS₂ has rearranged, moving an atom of S by 1.7 Å, much as in the joined cell. Its bare levels are that slab's, and the work is measured against it."]}, "run_times": ["structure search with the learned potential PET-MAD and D3 (152 atoms): 392 s on 16 vCPUs (AMD EPYC).", "r²SCAN+rVV10 potentials and edges of a bulk crystal in our DFT code, 2 runs (6 to 20 atoms): 7 s each on 16 vCPUs (AMD EPYC).", "HSE06 band edges of a bulk crystal in our DFT code (20 atoms): 26 s on 60 vCPUs (AMD EPYC).", "HSE06 band edges of a bulk crystal in our DFT code (6 atoms): 10 s on 16 vCPUs (AMD EPYC).", "r²SCAN+rVV10 relaxation of a slab in our DFT code, 3 runs (72 to 152 atoms): 76 to 430 s each on 16 vCPUs (AMD EPYC, Intel Xeon).", "r²SCAN+rVV10 single point of a slab in our DFT code, 3 runs (72 to 152 atoms): 21 to 145 s each on 16 vCPUs (AMD EPYC)."]}